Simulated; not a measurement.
{"property": "how strain changes a point defect's energies", "host": "monoclinic ZrO2", "formula": "ZrO2", "defect": "Sc on a site of Zr paired with Si on a site of Zr", "symbol": "Sc_Zr–Si_Zr", "method": "Plane-wave PAW DFT, in a supercell of 144 sites with one k-point away from Γ, Gaussian smearing of 0.01 eV and no symmetry, at 0 K and without vibrations, dispersion or spin–orbit coupling. Each charge starts from its own lowest site, structure and spin, which a search of many sites, rebonded shapes and random moves had found in r²SCAN and HSE06, without strain and with an older build. HSE06 relaxed the atoms to 0.005 eV/Å without strain, and to 0.01 at each strain of the series. DD-r²SCAN and r²SCAN each moved the atoms again, without strain. Each method has its own lattice and elastic constants, and its cutoff's middle is 510 eV in HSE06, 570 eV in DD-r²SCAN and 570 eV in r²SCAN. DD-r²SCAN is a dielectric-dependent global hybrid on r²SCAN, whose 20.6% of exact exchange is the inverse of r²SCAN's optical permittivity. Each relaxed cell was searched for lower electronic states. A strained one starts from the unstrained structure and magnetic order, so another form may come lower under strain. Dipoles come from the stress less the perfect supercell's, averaged over the defect's own symmetry. Charged formation energies have Kumagai and Oba's correction, with r²SCAN's static permittivity and its slope in the strain. Their dipoles take the band edge's own slope, in place of the program's estimated offset.", "known_error": "Against measurements, and as a share of their mean size, HSE06 missed the volumes of 12 dopants in Si, Ge, GaAs and diamond by 20% on average, the pressure shifts of 16 levels in Si, Ge, GaAs and InP by 19%, and the traceless dipoles of 6 defects in Si and diamond by 26%, with every clear sign right. Most of those levels' shifts are largely the band's own. No other host was checked, and so no oxide or nitride.", "definitions": "Strain and stress are positive in tension. The conventional cell's a lies along x and its b in the plane of x and y, and tensors are listed as xx, yy, zz, yz, xz and xy. The elastic dipole is minus the formation energy's slope in the strain, with the atoms' chemical potentials fixed. The relaxation volume is that energy's slope in the pressure, where 1 Å³ is 6.24 meV/GPa. It's the crystal's change of volume at a fixed number of sites. An atom's listed neighbours are only its nearest, and may leave out bonds that are over about a tenth longer. A charged defect's values depend on where its electrons go, and have the Fermi level tied to the valence band's top unless they name the conduction band. Where a strain splits either edge, dipoles and slopes take its mean, while the series takes the highest valence state and the lowest conduction one. Under biaxial strain the crystal is a film on the named plane with a free face, and under uniaxial stress a bar along the named direction with free sides, both by linear elasticity. The values hold only for the printed form and its copies under the host's symmetry. Any form on an unlike site or along an unlike bond wasn't strained, though it can lie close in energy and have slopes of the other sign.", "notes": ["By the search it can also take the charge -3, -2, 0, +1 and +2, at which it wasn't strained."], "host_crystal": {"space_group": "P2_1/c", "a_b_c_Å": {"HSE06": [5.15, 5.197, 5.323], "DD-r²SCAN": [5.135, 5.199, 5.305], "r²SCAN": [5.153, 5.225, 5.33]}, "β_in_HSE06_degrees": 99.6, "volume_per_atom_Å3": {"HSE06": 11.71, "DD-r²SCAN": 11.65, "r²SCAN": 11.8}, "bulk_modulus_GPa": {"HSE06": 203, "DD-r²SCAN": 185, "r²SCAN": 176}, "elastic_constants_in_HSE06_GPa": {"C11": 344, "C12": 177, "C13": 107, "C15": 45, "C22": 393, "C23": 170, "C25": -6, "C33": 293, "C35": 1, "C44": 87, "C46": -10, "C55": 92, "C66": 130}, "band_gap_eV": {"HSE06": 5.3, "DD-r²SCAN": 6.02, "r²SCAN": 4.15}, "gap_under_pressure_meV_per_GPa": {"HSE06": -3.6, "DD-r²SCAN": 1.9, "r²SCAN": 0.8}, "dipole_to_add_per_unit_charge_for_the_conduction_band_in_HSE06_eV": [0.1, 3.7, -3.5, 0.0, -2.1, 0.0]}, "states": [{"charge": -1, "net_spin_μB": 0, "structure_in_HSE06": {"point_group_within_0.1_Å": "1", "in_words": "One Sc has 7 O at 2.05 to 2.34 Å and 1 Si at 2.88 Å, and lies on a site of Zr, which in the perfect crystal has 7 neighbours at a mean 2.15 Å. One Si has 4 O at 1.64 to 1.71 Å, and lies 0.79 Å from a site of Zr, which in the perfect crystal has 7 neighbours at a mean 2.15 Å. The host's other largest moves are O by 0.57 Å, O by 0.32 Å and O by 0.31 Å.", "nearest_atoms_Å": ["Sc 1.01 -0.43 0.93", "Si -1.01 0.43 -0.93", "O -0.06 -0.92 -1.03", "O -0.39 1.48 -2.03", "O -0.52 0.91 0.57", "O -2.61 0.94 -0.60", "O -0.26 -1.89 1.61", "O 2.43 -1.52 -0.17", "O 1.65 1.07 2.30", "O 2.11 -1.49 2.51", "O 2.10 1.17 -0.39"]}, "Bader_charges_and_volumes_in_HSE06": "Sc +2.16 e and 8.2 Å³; Si +3.27 e and 3.2 Å³; the perfect host's O -1.36 e and 12.7 Å³; the perfect host's Zr +2.73 e and 9.8 Å³", "elastic_dipole_eV": {"HSE06": [0.6, -4.8, 5.0, -1.4, 3.1, 4.0], "DD-r²SCAN": [1.3, -6.3, 7.5, -1.0, 2.8, 3.8], "r²SCAN": [1.2, -6.1, 6.9, -1.0, 2.8, 3.6]}, "relaxation_volume_Å3": {"HSE06": 1.1, "DD-r²SCAN": 3.4, "r²SCAN": 3.1}, "relaxation_volume_with_the_Fermi_level_at_the_conduction_band_Å3": {"HSE06": 1.7, "DD-r²SCAN": 3.1, "r²SCAN": 3.0}, "slopes_of_the_formation_energy": {"meV_per_%_of_biaxial_strain": {"(0 0 1)": {"HSE06": 103, "DD-r²SCAN": 137, "r²SCAN": 129}}, "meV_per_%_of_strain_under_uniaxial_stress": {"[1 0 0]": {"HSE06": -3, "DD-r²SCAN": -23, "r²SCAN": -19}}}}], "agreement_of_the_methods": "Each of the defect's volumes and slopes has 3 methods. Of the 4 that aren't close to zero, they agree on every sign, and their range is a median 56% of the largest size.", "series_in_HSE06": {"hydrostatic_pressure": {"volume_change_%": [-1.5, 0.0, 1.5], "pressure_GPa": [2.91, 0.0, -3.05], "band_gap_eV": [5.294, 5.296, 5.311], "charge_-1": {"change_in_formation_energy_meV": [30, 0, -18], "mean_distance_from_Sc_to_its_6_nearest_O_Å": [2.132, 2.139, 2.146], "mean_distance_from_Si_to_its_4_nearest_O_Å": [1.663, 1.661, 1.66]}}, "biaxial_strain_on_(0 0 1)": {"strain_%": [-2.0, -1.0, 0.0, 1.0, 2.0], "stress_GPa": [-8.19, -4.09, 0.0, 3.97, 7.74], "volume_change_per_unit_strain": 1.05, "band_gap_eV": [5.553, 5.396, 5.296, 5.226, 5.17], "rise_of_the_valence_top_beyond_its_mean_slope_meV": [-42, -12, 0, -10, -36], "charge_-1": {"change_in_formation_energy_meV": [-280, -123, 0, 82, 120], "mean_distance_from_Sc_to_its_6_nearest_O_Å": [2.132, 2.135, 2.139, 2.143, 2.148], "mean_distance_from_Si_to_its_4_nearest_O_Å": [1.658, 1.659, 1.661, 1.662, 1.661]}}, "uniaxial_stress_along_[1 0 0]": {"strain_%": [-1.0, 0.0, 1.0], "stress_GPa": [-2.3, 0.0, 2.43], "volume_change_per_unit_strain": 0.47, "band_gap_eV": [5.296, 5.296, 5.285], "charge_-1": {"change_in_formation_energy_meV": [3, 0, -2], "mean_distance_from_Sc_to_its_6_nearest_O_Å": [2.138, 2.139, 2.14], "mean_distance_from_Si_to_its_4_nearest_O_Å": [1.661, 1.661, 1.66]}}}, "run_times": ["HSE06 relaxation and search for lower states of the perfect supercell, in the DFT code (144 atoms): 37 s on one H200.", "HSE06 relaxation and search for lower states, in the DFT code (144 atoms): 35 s on one H100.", "HSE06 relaxations and searches for lower states under strain of the perfect supercell, in the DFT code, 2 runs (144 atoms): 54 to 107 s each on one H100.", "HSE06 relaxations and searches for lower states under strain of the perfect supercell, in the DFT code (144 atoms): 51 s on one H200.", "HSE06 relaxations and searches for lower states under strain, in the DFT code (144 atoms): 218 s on one H100.", "DD-r²SCAN relaxation and search for lower states of the perfect supercell, in the DFT code (144 atoms): 49 s on one H200.", "DD-r²SCAN relaxation and search for lower states, in the DFT code (144 atoms): 46 s on one H100.", "r²SCAN relaxation and search for lower states of the perfect supercell, in the DFT code (144 atoms): 147 s on 8 vCPUs (AMD EPYC).", "r²SCAN relaxation and search for lower states, in the DFT code (144 atoms): 236 s on 8 vCPUs (AMD EPYC 9755)."]}